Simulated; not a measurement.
{"material": "Pm-3n W(111) on R3m InSe(0001)", "family": "metals on semiconductors and insulators", "design": {"substrate": "InSe R3m", "film": "W Pm-3n", "fit": 1}, "method": "One abrupt interface between two stoichiometric slabs in vacuum, at 0 K, with the film strained to the substrate. Indices are on the axes of each space group's standard setting. Each crystal was relaxed beforehand in r²SCAN+rVV10 in VASP. The learned potential PET-MAD ranked its faces and endings, and with D3 chose the arrangement, and but for magnetic metals and some other magnets set the film's thinning and inner displacements and each slab's far face, which DFT holds as they are. r²SCAN+rVV10 in our DFT code (PAW, 480 eV, dipole correction) relaxed up to 6 Å on each side of the interface, and the same atoms of each slab alone, for up to three pairs of endings. The values are those of the pair with the highest work of separation less the cost of its two cuts, which is the potential's less what the bare slabs gain in DFT. Band edges are those of the unstrained bulk crystals in HSE06, plus any spin–orbit shift from r²SCAN in VASP, lined up by the atoms' potentials in each slab's middle, and followed to the interface along any field there.", "check_against_measurements": {"summary": "The barriers were compared with published measurements on 249 pairs, whatever face was measured and with a pair's two barriers related by its measured gap, and were 0.45 eV off for electrons and 0.53 for holes (root mean square), with the largest misses on wide gaps. Their differences between two substrates under one metal beat predicting none, though for electrons only narrowly without the gaps of over 5 eV, but those between two metals on one substrate didn't: they were 0.44 eV off against 0.38, though 70% of those measured at 0.2 eV or more had the right sign. The works were compared with those of 62 pairs, mostly from liquid drops on ceramics or glass and then raised by 28% (the median by which the solid metals' calculated surface energies exceed their liquids' measured surface tensions), and were 0.76 J/m² too high on average, most of all on nitrides, SiC and diamond, and their differences were worse than predicting none (1.04 against 0.54 J/m²). The dipole is unchecked. Where two metals' barriers were calculated to differ by 0.65 eV or more, the measured difference was typically a third of that, so a ranking of metals is the calculation's, and may not hold in real contacts. The 25 electron barriers that were calculated at 0.6 eV or less, with 1.5 eV or more for holes, were 0.5 eV too low on average. About a fifth of the library was added after this comparison: most of its magnets, ordered alloys and semimetals, every crystal of over 24 atoms, and those with Pr, Nd or a noble gas. Eleven electron barriers with those metals, seven of them Cr's, were then 0.77 eV off, or 0.43 without Cr on BN, which was 2.2 eV too low. Three more were stopped unfinished.", "properties": {"electron barrier": {"bar": "missed, with an error in a change of substrate of 0.63 eV, against a bar of 0.40 and 1.31 for predicting no change", "least_change_taken_as_resolved": "0.65 eV"}, "hole barrier": {"bar": "missed, with an error in a change of substrate of 0.80 eV, against a bar of 0.40 and 1.71 for predicting no change", "least_change_taken_as_resolved": "0.8 eV"}}, "failed": {"a barrier's change between two metals on one substrate": "an error of 0.44 eV, against a bar of 0.40 and 0.38 for predicting no change", "work of separation": "an error in a change of 1.04 J/m², against a bar of 0.45 and 0.54 for predicting no change"}}, "known_limit": "Against measurements of liquid metals on crystals with a gap, this method's works of separation did worse than predicting no change. They are those of ideal, clean faces, and can be many times the measured ones, above all on diamond, SiC and nitrides. Our DFT code often warns that a k-mesh, which is shifted off Γ, lacks the crystal's symmetry. For 107 bulk crystals with that warning, the HSE06 gaps were within 0.1 eV of VASP's. Its effect on the slabs is untested.", "warnings": ["Nothing tests how far the two crystals would react in time, or whether this interface could be grown. Other faces, endings or oxygen contents can give very different values."], "caution": "Some of these results are doubtful; see the notes after them.", "substrate": {"formula": "InSe", "space_group": "R3m", "lattice_lengths_A": [4.022, 4.022, 25.297], "face": "(0001)", "cells_in_the_ending": 1, "outer_planes_before_relaxing": "Se, In at 1.3 Å", "on_the_relaxed_bare_face": "each element's outermost atom lies at a depth of 0.0 Å for Se and 1.3 Å for In", "hse06_gap_eV": 1.12, "r2scan_rvv10_gap_without_spin_orbit_coupling_eV": 0.8, "spin_orbit_coupling_included": true, "bare_ionisation_energy_eV": 5.68, "bare_electron_affinity_eV": 4.55}, "film": {"formula": "W", "space_group": "Pm-3n", "lattice_lengths_A": [5.037, 5.037, 5.037], "face": "(111)", "cells_in_the_ending": 1, "outer_planes_before_relaxing": "W₃, W at 0.7 Å, W₃ at 1.5 Å, W at 2.2 Å", "note": "The lattice lengths are the unstrained crystal's, and the bare levels the strained film's.", "bare_work_function_eV": 4.56}, "fit": "1 cell of W(111) on 3 of InSe(0001), with [1-10] along [10-10], in 42.0 Å² and 68 atoms; the film is strained by −2.2% and −2.2% in the plane and +2.2% along its normal", "values": {"electron_barrier_eV": 0.73, "hole_barrier_eV": 0.39, "work_of_separation_J_per_m2": 2.21, "shortest_distance_across_A": 2.55, "interface_dipole_eV": -0.73}, "standard_errors": {}, "definitions": {"electron_barrier_eV": "The substrate's conduction edge less the Fermi level.", "hole_barrier_eV": "The Fermi level less the substrate's valence edge.", "work_of_separation_J_per_m2": "The energy to part the interface into two relaxed slabs, with the film still strained.", "shortest_distance_across_A": "The shortest distance between an atom of the substrate and one of the film.", "interface_dipole_eV": "How far joining raises the film's levels against the substrate's, from where a common vacuum level puts them."}, "search": ["the learned potential PET-MAD, with D3's dispersion, relaxed 32 placings of 2 pairs of endings, and has a work of separation of 2.39 J/m² for this one", "InSe ends, before relaxing and in one cell of its face, in Se, In at 1.3 Å", "W ends, before relaxing and in one cell of its face, in W₃, W at 0.7 Å, W₃ at 1.5 Å, W at 2.2 Å"], "other_endings": ["in the same DFT with W ending in W, W₃ at 0.7 Å, W at 1.5 Å, W₃ at 2.2 Å, which ranks 0.17 J/m² behind: electron barrier 0.57 eV, hole barrier 0.56 eV, dipole −0.66 eV and work of separation 2.05 J/m², with a bare work function of 4.46 eV for W and W–Se nearest across (its joined cell's furthest atom, of Se, moved 1.11 Å)"], "bonding": "shortest distance across 2.55 Å (W–Se, the film's atom first); contacts within 1.17 times their covalent radii and 0.7 Å of both atoms' shortest: W–Se 30.9 per nm² at 2.55–2.98 Å, W–In 11.9 per nm² at 2.83–3.10 Å", "structure": {"cell_A": [[0.0, 6.966, 0.0], [-6.033, -3.483, 0.0], [0.0, 0.0, 48.0]], "symbols": "Se In In Se Se In In Se Se In In Se Se In In Se Se In In Se Se In In Se Se In In Se Se In In Se Se In In Se W W W W W W W W W W W W W W W W W W W W W W W W W W W W W W W W", "substrate_atoms": 36, "positions_from_the_learned_potential_A": [[-2.01, 3.49, 6.56], [-4.02, 2.33, 7.83], [-4.02, 2.32, 10.63], [-0.0, 0.0, 11.9], [-4.02, 2.32, 15.0], [-2.01, 1.16, 16.27], [-2.01, 1.16, 19.06], [-4.02, 2.32, 20.33], [-2.01, 1.16, 23.44], [-4.03, -0.02, 24.79], [-0.02, 4.72, 26.79], [-0.5, -0.07, 29.54], [-4.02, 0.01, 6.56], [-6.03, -1.15, 7.83], [-0.0, 2.32, 10.63], [-2.01, 3.48, 11.9], [-0.0, 2.32, 15.0], [-4.02, -2.32, 16.27], [-4.02, -2.32, 19.06], [0.0, 2.32, 20.33], [-4.02, -2.32, 23.44], [-6.02, -3.47, 24.76], [-4.18, 0.93, 29.14], [-3.95, -1.88, 28.58], [-6.03, -3.48, 6.56], [-2.01, -1.15, 7.83], [-2.01, -1.16, 10.63], [-4.02, 0.0, 11.9], [-2.01, -1.16, 15.0], [-6.03, 1.16, 16.27], [0.0, 4.64, 19.06], [-2.01, -1.16, 20.33], [-0.0, 4.64, 23.44], [-2.01, 3.51, 24.77], [-2.05, 1.2, 26.78], [-1.4, 3.43, 29.57], [-3.96, -2.11, 41.44], [-1.26, 3.88, 40.92], [-4.46, 0.7, 40.91], [-0.11, 6.49, 40.91], [-1.95, 1.37, 40.28], [-2.44, -1.3, 39.54], [-5.42, -1.21, 39.53], [-4.01, 3.13, 39.54], [-5.97, 1.37, 38.69], [-3.44, 0.49, 38.02], [-0.44, 0.52, 38.02], [-1.96, 3.1, 38.02], [-3.96, -2.12, 37.27], [-4.45, 2.24, 36.54], [-1.45, 5.73, 36.54], [-5.97, -0.38, 36.54], [-1.95, 1.37, 35.79], [-5.47, -2.99, 35.05], [-2.44, 3.98, 35.05], [-3.96, -0.36, 35.04], [-5.97, 1.37, 34.33], [-0.46, 2.22, 33.57], [-3.45, 2.24, 33.56], [-1.94, -0.35, 33.57], [-3.96, -2.12, 32.86], [-1.41, 4.05, 32.13], [-4.5, 0.48, 32.09], [-5.92, 3.07, 32.11], [-2.0, 1.41, 31.23], [-2.53, -1.15, 30.66], [-5.49, -1.37, 30.65], [-3.86, 3.3, 30.58]], "relaxed_positions_A": [[-2.01, 3.49, 6.56], [-4.02, 2.33, 7.83], [-4.02, 2.32, 10.63], [0.0, 0.0, 11.9], [-4.02, 2.32, 15.0], [-2.01, 1.16, 16.27], [-2.01, 1.16, 19.06], [-4.02, 2.32, 20.33], [-2.01, 1.16, 23.44], [-4.04, -0.03, 24.8], [0.0, 4.7, 26.8], [-0.55, -0.08, 29.54], [-4.02, 0.01, 6.56], [-6.03, -1.15, 7.83], [0.0, 2.32, 10.63], [-2.01, 3.48, 11.9], [0.0, 2.32, 15.0], [-4.02, -2.32, 16.27], [-4.02, -2.32, 19.06], [0.0, 2.32, 20.33], [-4.02, -2.32, 23.44], [-6.03, -3.48, 24.77], [-4.25, 0.9, 29.17], [-3.95, -1.87, 28.61], [-6.03, -3.48, 6.56], [-2.01, -1.15, 7.83], [-2.01, -1.16, 10.63], [-4.02, 0.0, 11.9], [-2.01, -1.16, 15.0], [-6.03, 1.16, 16.27], [0.0, 4.64, 19.06], [-2.01, -1.16, 20.33], [0.0, 4.64, 23.44], [-2.0, 3.5, 24.77], [-2.08, 1.18, 26.85], [-1.37, 3.41, 29.59], [-3.96, -2.11, 41.5], [-1.26, 3.88, 40.98], [-4.46, 0.7, 40.98], [-0.11, 6.49, 40.97], [-1.95, 1.37, 40.34], [-2.44, -1.3, 39.6], [-5.42, -1.2, 39.6], [-4.01, 3.13, 39.6], [-5.97, 1.37, 38.75], [-3.44, 0.49, 38.09], [-0.44, 0.52, 38.08], [-1.96, 3.11, 38.08], [-3.96, -2.11, 37.33], [-4.45, 2.24, 36.61], [-1.45, 5.73, 36.61], [-5.97, -0.38, 36.6], [-1.95, 1.37, 35.85], [-5.47, -2.99, 35.11], [-2.45, 3.99, 35.11], [-3.96, -0.36, 35.1], [-5.97, 1.37, 34.38], [-0.46, 2.22, 33.6], [-3.45, 2.24, 33.6], [-1.95, -0.35, 33.6], [-3.97, -2.11, 32.91], [-1.42, 4.04, 32.17], [-4.51, 0.51, 32.12], [-5.94, 3.06, 32.12], [-2.02, 1.39, 31.28], [-2.55, -1.15, 30.72], [-5.49, -1.43, 30.71], [-3.82, 3.29, 30.63]], "largest_force_eV_per_A": 0.022}, "notes_on_the_results": {"warnings": ["The joined cell has rearranged, moving an atom of In in InSe by 3.8 Å, and another search could end elsewhere.", "The crystals have begun to react or mix, and the values include that. These atoms have lost at least half of their shortest bonds to their own crystal, and are bonded to the other: 2 Se of InSe (from In to W)."]}, "run_times": ["structure search with the learned potential PET-MAD and D3 (68 atoms): 179 s on 16 vCPUs (AMD EPYC).", "r²SCAN+rVV10 potentials and edges of a bulk crystal in our DFT code (4 atoms): 8 s on 16 vCPUs (Intel Xeon).", "HSE06 band edges of a bulk crystal in our DFT code (4 atoms): 13 s on 16 vCPUs (AMD EPYC).", "r²SCAN+rVV10 relaxation of a slab in our DFT code, 5 runs (32 to 68 atoms): 32 to 493 s each on 16 vCPUs (AMD EPYC, Intel Xeon).", "r²SCAN+rVV10 single point of a slab in our DFT code, 5 runs (32 to 68 atoms): 42 to 267 s each on 16 vCPUs (AMD EPYC, Intel Xeon)."]}